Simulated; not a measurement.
{"material": "amorphous As₂₁Se₇₉", "family": "chalcogenide glasses", "design": {"Ge": 0, "As": 21, "Sb": 0, "Si": 0, "Ga": 0, "chalcogens": {"Se": 100}}, "nominal_atomic_percent": {"As": 21, "Se": 79.0}, "method": "One small cell of this glass, which a learned potential quenched from the melt. r²SCAN-D3 in the DFT code relaxed the atoms without spin, in a cell whose volume the potential had set, and HSE06 was run on the result. A gap lies between a cell's highest filled and lowest empty levels at Γ. The gap without tail states leaves about four orbitals per hundred atoms out of each band. The formation energy is from the elements' crystals, with no correction. The quench is many orders of magnitude faster than any real melt's, and the glass has no hydrogen or pores, so a deposited film may be denser or lighter. This composition may crystallise or unmix when it is really melted. In tests r²SCAN-D3 lowered the potential's resting cells by 20 to 75 meV/atom, so the potential's structures are approximate.", "check_against_measurements": "None of these values has been checked against measurements.", "atoms_in_the_cell": {"As": 16, "Se": 61}, "shows_crystalline_order": false, "formation_energy_ev_per_atom": 0.037, "r2scan_gap_ev": 1.15, "r2scan_gap_without_tail_states_ev": 1.545, "hse06_gap_ev": 1.713, "hse06_gap_without_tail_states_ev": 2.132, "relaxation": {"converged": true, "steps": 46, "energy_change_ev": -3.343, "largest_force_left_ev_per_angstrom": 0.042}, "structure_from_the_learned_potential": {"cubic_cell_side_angstrom": 13.38, "positions_angstrom": {"As": [[6.675, 1.888, 10.012], [5.229, 11.855, 7.241], [9.578, 6.767, 10.184], [2.735, 7.681, 4.548], [2.211, 6.684, 11.493], [11.603, 2.432, 6.19], [12.569, 2.566, 13.092], [6.06, 10.757, 1.27], [13.13, 9.446, 7.951], [9.648, 0.096, 8.814], [12.502, 12.009, 0.836], [3.156, 9.571, 9.48], [12.05, 8.656, 12.213], [0.772, 12.674, 8.859], [3.243, 1.757, 9.048], [6.841, 10.334, 4.636]], "Se": [[2.877, 9.423, 2.87], [0.01, 3.007, 4.646], [1.452, 8.564, 1.193], [0.173, 5.309, 5.208], [8.769, 1.541, 4.636], [3.784, 13.205, 10.458], [8.871, 2.368, 9.112], [5.398, 9.994, 8.737], [6.133, 3.804, 2.38], [6.873, 2.565, 0.521], [7.622, 7.084, 6.958], [9.69, 8.897, 3.509], [10.457, 13.308, 1.188], [1.603, 4.5, 10.638], [2.814, 2.384, 12.923], [11.614, 5.632, 1.63], [10.472, 6.01, 8.065], [11.845, 4.907, 12.81], [7.336, 11.974, 2.914], [3.255, 2.173, 3.961], [6.217, 4.194, 10.631], [4.954, 6.725, 4.201], [4.52, 10.805, 5.147], [12.94, 11.336, 3.129], [2.62, 0.028, 3.224], [12.44, 8.437, 5.84], [0.353, 0.018, 3.908], [7.531, 11.631, 6.571], [10.772, 0.392, 5.162], [12.508, 11.724, 7.363], [2.094, 0.563, 7.282], [10.566, 8.982, 10.316], [4.918, 7.206, 0.699], [9.0, 6.677, 3.953], [3.725, 7.218, 9.713], [2.347, 0.148, 12.315], [0.601, 5.051, 8.584], [7.447, 7.506, 9.288], [0.358, 10.118, 11.251], [7.804, 9.258, 0.455], [12.867, 1.204, 9.673], [1.127, 2.931, 1.104], [9.26, 5.746, 1.795], [6.431, 7.982, 12.419], [7.881, 12.162, 9.808], [1.352, 6.141, 3.312], [1.824, 10.388, 13.104], [3.667, 5.509, 13.052], [2.076, 9.602, 7.311], [11.128, 0.012, 10.737], [5.399, 1.947, 7.961], [7.656, 4.288, 12.479], [11.011, 10.179, 0.392], [6.098, 12.467, 12.922], [11.779, 4.293, 9.011], [11.147, 2.113, 1.617], [8.309, 12.571, 12.111], [10.434, 9.644, 5.618], [9.73, 3.63, 5.206], [5.366, 6.441, 6.515], [5.608, 2.048, 3.863]]}}, "structure_relaxed_by_dft": {"cubic_cell_side_angstrom": 13.38, "positions_angstrom": {"As": [[6.79, 1.923, 9.961], [5.52, 12.147, 7.586], [9.741, 6.957, 10.302], [3.035, 7.121, 5.443], [2.295, 6.639, 11.241], [10.926, 2.279, 6.219], [12.456, 3.265, 12.571], [5.782, 10.655, 1.367], [13.082, 10.032, 7.48], [9.594, 12.927, 9.032], [12.322, 12.534, 0.807], [3.1, 9.515, 9.176], [11.37, 8.89, 13.192], [0.699, 13.061, 8.489], [3.383, 1.804, 9.071], [6.175, 10.8, 4.736]], "Se": [[2.123, 8.828, 3.982], [12.49, 3.105, 4.589], [2.186, 7.716, 1.845], [13.339, 5.252, 5.313], [8.865, 2.12, 3.549], [3.961, 13.061, 10.169], [9.032, 1.907, 9.136], [5.245, 9.762, 8.156], [5.996, 3.742, 2.269], [6.806, 2.355, 0.432], [7.977, 6.314, 7.179], [9.128, 8.959, 4.011], [10.372, 0.7, 0.822], [1.522, 4.442, 10.54], [2.805, 1.831, 12.851], [12.275, 6.003, 1.92], [11.017, 6.761, 8.259], [12.695, 5.663, 13.041], [7.157, 11.934, 2.853], [3.031, 1.849, 3.293], [6.898, 4.243, 10.591], [5.231, 6.648, 4.542], [4.453, 12.379, 5.452], [12.719, 11.535, 2.957], [2.732, 13.03, 2.43], [12.468, 8.944, 5.463], [1.155, 12.488, 4.139], [7.63, 11.637, 6.487], [10.626, 0.709, 4.378], [12.559, 12.342, 6.78], [2.107, 1.096, 7.137], [10.468, 9.183, 10.959], [5.008, 7.09, 0.317], [9.151, 6.527, 3.967], [3.478, 7.134, 9.197], [2.23, 13.158, 11.75], [0.714, 4.769, 8.299], [7.845, 7.862, 9.071], [0.194, 9.402, 12.339], [7.599, 9.178, 0.761], [12.657, 1.301, 9.609], [0.782, 2.22, 0.569], [9.831, 6.086, 1.83], [6.782, 8.04, 12.296], [7.929, 11.792, 10.293], [2.184, 5.082, 4.475], [1.912, 9.678, 0.573], [3.981, 5.416, 12.497], [2.056, 10.06, 7.022], [11.45, 12.972, 10.638], [5.472, 2.225, 7.915], [8.153, 3.751, 12.538], [10.515, 10.959, 0.757], [5.579, 12.246, 12.95], [11.78, 4.56, 8.558], [11.108, 2.889, 1.165], [7.771, 12.866, 12.437], [10.151, 9.453, 6.002], [8.787, 3.303, 5.618], [5.91, 5.481, 6.506], [5.329, 2.066, 3.735]]}}, "run_times": ["a learned potential's quench at 0.5 K/ps in LAMMPS, 4 melts to a run, 4 runs (400 atoms): 4,523 to 4,717 s each on 4 vCPUs (AMD EPYC).", "a learned potential's quench of 6 small cells in LAMMPS (78 atoms): 304 s on 4 vCPUs (Intel Xeon).", "r²SCAN-D3 relaxation, 6 runs (77 to 83 atoms): 181 to 950 s each on 16 vCPUs (AMD EPYC, Intel Xeon).", "r²SCAN-D3 single point, 6 runs (77 to 83 atoms): 9 to 24 s each on 16 vCPUs (AMD EPYC, Intel Xeon).", "HSE06 single point, 6 runs (77 to 83 atoms): 30 to 49 s each on 16 vCPUs (AMD EPYC, Intel Xeon)."]}